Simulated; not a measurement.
{"material": "Pbcn Rh₂S₃(100) on Pa-3 PtAs₂(100)", "family": "junctions of semiconductors and insulators", "design": {"substrate": "PtAs2", "film": "Rh2S3", "fit": 1}, "method": "One abrupt interface between two stoichiometric slabs in vacuum, at 0 K, with the film strained to the substrate. Indices are on the axes of each space group's standard setting. Each crystal was relaxed beforehand in r²SCAN+rVV10 in VASP. The learned potential PET-MAD ranked its faces and endings, and with D3 chose the arrangement, and but for magnetic metals and some other magnets set the film's thinning and inner displacements and each slab's far face, which DFT holds as they are. r²SCAN+rVV10 in our DFT code (PAW, 480 eV, dipole correction) relaxed up to 6 Å on each side of the interface, and the same atoms of each slab alone, for up to three pairs of endings. The values are those of the pair with the highest work of separation less the cost of its two cuts, which is the potential's less what the bare slabs gain in DFT. Band edges are those of the unstrained bulk crystals in HSE06, plus any spin–orbit shift, lined up by the atoms' potentials in each slab's middle, and followed to the interface along any field there. The spin–orbit shifts of PtAs₂ and Rh₂S₃ are from r²SCAN in VASP.", "check_against_measurements": {"summary": "The valence offsets were compared with published measurements on 103 pairs, whatever face was measured, and the conduction offsets on 40, many of them derived from measured gaps. They were 0.91 and 0.93 eV off (root mean square). Half of the valence offsets were within 0.38 eV, but 19 missed by over 1 eV, and the worst by 3.9 eV. Sorted afterwards, those with a face that is said to be made neutral by a partly filled plane, or with a warning of a field, did no better than predicting no change, and those with a gap of over 6 eV were about 1.2 eV off. The work and the dipole are unchecked. About a fifth of the library was added after this comparison: most of its magnets, ordered alloys and semimetals, every crystal of over 24 atoms, and those with Pr, Nd or a noble gas.", "properties": {"valence offset": {"bar": "missed, with a mean error in a change of 0.92 eV, against a bar of 0.35 and 1.76 for predicting no change", "least_change_taken_as_resolved": "0.95 eV"}, "conduction offset": {"bar": "missed, with a mean error in a change of 0.70 eV, against a bar of 0.35 and 1.42 for predicting no change", "least_change_taken_as_resolved": "0.95 eV"}}}, "warnings": ["Nothing tests how far the two crystals would react in time, or whether this interface could be grown. Other faces, endings or oxygen contents can give very different values."], "caution": "Some of these results are doubtful; see the notes after them.", "substrate": {"formula": "PtAs2", "space_group": "Pa-3", "lattice_lengths_A": [5.996, 5.996, 5.996], "face": "(100)", "cells_in_the_ending": 1, "outer_planes_before_relaxing": "As₂, Pt₂ at 0.7 Å, As₂ at 1.4 Å, As₂ at 3.0 Å", "on_the_relaxed_bare_face": "each element's outermost atom lies at a depth of 0.0 Å for As and 0.8 Å for Pt", "hse06_gap_eV": 0.64, "r2scan_rvv10_gap_without_spin_orbit_coupling_eV": 0.44, "spin_orbit_coupling_included": true, "bare_ionisation_energy_eV": 5.56, "bare_electron_affinity_eV": 4.92}, "film": {"formula": "Rh2S3", "space_group": "Pbcn", "lattice_lengths_A": [8.486, 5.989, 6.145], "face": "(100)", "cells_in_the_ending": 1, "outer_planes_before_relaxing": "S₂, Rh₂ at 0.4 Å, S₂ at 1.3 Å, Rh₂ at 2.2 Å", "on_the_relaxed_bare_face": "each element's outermost atom lies at a depth of 0.0 Å for S and 0.5 Å for Rh", "note": "The lattice lengths are the unstrained crystal's, and the bare levels the strained film's.", "hse06_gap_eV": 1.14, "r2scan_rvv10_gap_without_spin_orbit_coupling_eV": 0.46, "spin_orbit_coupling_included": true, "bare_ionisation_energy_eV": 5.72, "bare_electron_affinity_eV": 4.59}, "fit": "1 cell of Rh₂S₃(100) on 1 of PtAs₂(100), with [010] along [010], in 35.9 Å² and 108 atoms; the film is strained by +0.1% and −2.4% in the plane and +0.9% along its normal", "values": {"valence_offset_eV": -0.03, "conduction_offset_eV": 0.47, "work_of_separation_J_per_m2": 2.35, "shortest_distance_across_A": 2.37, "interface_dipole_eV": 0.14, "alignment": "between types I and II, as the two valence edges are nearly level"}, "standard_errors": {}, "definitions": {"valence_offset_eV": "The film's valence edge less the substrate's.", "conduction_offset_eV": "The film's conduction edge less the substrate's.", "work_of_separation_J_per_m2": "The energy to part the interface into two relaxed slabs, with the film still strained.", "shortest_distance_across_A": "The shortest distance between an atom of the substrate and one of the film.", "interface_dipole_eV": "How far joining raises the film's levels against the substrate's, from where a common vacuum level puts them."}, "search": ["the learned potential PET-MAD, with D3's dispersion, relaxed 30 placings, and has a work of separation of 2.38 J/m² for this one", "PtAs₂ ends, before relaxing and in one cell of its face, in As₂, Pt₂ at 0.7 Å, As₂ at 1.4 Å, As₂ at 3.0 Å", "Rh₂S₃ ends, before relaxing and in one cell of its face, in S₂, Rh₂ at 0.4 Å, S₂ at 1.3 Å, Rh₂ at 2.2 Å"], "other_endings": [], "bonding": "shortest distance across 2.37 Å (Rh–As, the film's atom first); contacts within 1.17 times their covalent radii and 0.7 Å of both atoms' shortest: Rh–As 5.6 per nm² at 2.37 Å, S–Pt 5.6 per nm² at 2.55 Å", "structure": {"cell_A": [[5.996, 0.0, 0.0], [0.0, 5.996, 0.0], [0.0, 0.0, 61.44]], "symbols": "As As Pt Pt As As As As Pt Pt As As As As Pt Pt As As As As Pt Pt As As As As Pt Pt As As As As Pt Pt As As As As Pt Pt As As As As Pt Pt As As S S Rh Rh S S Rh Rh S S S S Rh Rh S S Rh Rh S S S S Rh Rh S S Rh Rh S S S S Rh Rh S S Rh Rh S S S S Rh Rh S S Rh Rh S S S S Rh Rh S S Rh Rh S S", "substrate_atoms": 48, "positions_from_the_learned_potential_A": [[3.76, 3.82, 6.73], [5.23, 0.82, 6.73], [5.93, 3.02, 7.51], [3.06, 0.02, 7.51], [2.29, 2.33, 7.96], [0.7, 5.33, 7.96], [3.7, 5.29, 9.72], [5.29, 2.29, 9.72], [0.01, 5.99, 10.37], [2.99, 2.99, 10.37], [2.29, 0.71, 11.06], [0.71, 3.7, 11.06], [3.7, 3.7, 12.67], [5.3, 0.7, 12.67], [0.0, 3.0, 13.37], [3.0, 0.0, 13.37], [2.3, 2.3, 14.06], [0.7, 5.3, 14.06], [3.7, 5.3, 15.67], [5.3, 2.3, 15.67], [0.0, 0.0, 16.36], [3.0, 3.0, 16.36], [2.3, 0.7, 17.06], [0.7, 3.7, 17.06], [3.7, 3.7, 18.66], [5.3, 0.7, 18.66], [0.0, 3.0, 19.36], [3.0, 0.0, 19.36], [2.3, 2.3, 20.06], [0.7, 5.3, 20.06], [3.7, 5.3, 21.66], [5.3, 2.3, 21.66], [0.0, 0.0, 22.36], [3.0, 3.0, 22.36], [2.3, 0.7, 23.06], [0.7, 3.7, 23.06], [3.69, 3.69, 24.66], [5.3, 0.69, 24.66], [6.0, 2.99, 25.35], [3.0, 5.99, 25.35], [2.31, 2.3, 26.06], [0.68, 5.3, 26.06], [3.7, 5.25, 27.63], [5.29, 2.25, 27.63], [5.99, 5.95, 28.34], [3.0, 2.95, 28.34], [2.29, 0.64, 28.96], [0.7, 3.64, 28.96], [0.86, 3.68, 54.71], [2.15, 0.68, 54.71], [0.1, 5.79, 54.17], [2.9, 2.8, 54.17], [4.16, 4.57, 53.45], [4.84, 1.57, 53.45], [3.0, 0.33, 52.47], [0.01, 3.33, 52.47], [2.14, 2.49, 52.04], [0.87, 5.49, 52.04], [3.84, 5.52, 50.44], [5.16, 2.52, 50.44], [3.02, 3.33, 50.05], [5.99, 0.34, 50.05], [1.78, 1.63, 49.13], [1.24, 4.64, 49.13], [5.99, 2.94, 48.21], [3.01, 5.93, 48.21], [5.17, 0.75, 47.83], [3.84, 3.74, 47.83], [0.84, 3.74, 46.15], [2.17, 0.75, 46.15], [0.01, 5.94, 45.77], [2.99, 2.94, 45.76], [4.23, 4.63, 44.85], [4.78, 1.63, 44.85], [3.01, 0.33, 43.93], [0.02, 3.33, 43.93], [2.17, 2.53, 43.54], [0.84, 5.52, 43.55], [3.84, 5.52, 41.87], [5.17, 2.52, 41.87], [3.02, 3.33, 41.48], [0.01, 0.33, 41.49], [1.78, 1.63, 40.57], [1.24, 4.64, 40.57], [5.99, 2.94, 39.65], [3.01, 5.93, 39.65], [5.17, 0.75, 39.27], [3.84, 3.74, 39.26], [0.84, 3.74, 37.59], [2.17, 0.75, 37.59], [0.01, 5.94, 37.21], [2.99, 2.94, 37.2], [4.23, 4.63, 36.29], [4.78, 1.63, 36.29], [3.0, 0.33, 35.37], [0.01, 3.33, 35.37], [2.17, 2.52, 34.98], [0.84, 5.52, 34.98], [3.85, 5.51, 33.36], [5.14, 2.51, 33.36], [3.01, 3.33, 32.94], [6.0, 0.33, 32.94], [1.78, 1.62, 32.02], [1.22, 4.62, 32.02], [5.99, 2.91, 31.12], [3.0, 5.91, 31.12], [5.16, 0.74, 30.63], [3.83, 3.74, 30.63]], "relaxed_positions_A": [[3.76, 3.82, 6.73], [5.23, 0.82, 6.73], [5.93, 3.02, 7.51], [3.06, 0.02, 7.51], [2.29, 2.33, 7.96], [0.7, 5.33, 7.96], [3.7, 5.29, 9.72], [5.29, 2.29, 9.72], [0.01, 5.99, 10.37], [2.99, 2.99, 10.37], [2.29, 0.71, 11.06], [0.71, 3.7, 11.06], [3.7, 3.7, 12.67], [5.3, 0.7, 12.67], [0.0, 3.0, 13.37], [3.0, 0.0, 13.37], [2.3, 2.3, 14.06], [0.7, 5.3, 14.06], [3.7, 5.3, 15.67], [5.3, 2.3, 15.67], [0.0, 0.0, 16.36], [3.0, 3.0, 16.36], [2.3, 0.7, 17.06], [0.7, 3.7, 17.06], [3.7, 3.7, 18.66], [5.3, 0.7, 18.66], [0.0, 3.0, 19.36], [3.0, 0.0, 19.36], [2.3, 2.3, 20.06], [0.7, 5.3, 20.06], [3.7, 5.3, 21.66], [5.3, 2.3, 21.66], [0.0, 0.0, 22.36], [3.0, 3.0, 22.36], [2.3, 0.7, 23.06], [0.7, 3.7, 23.06], [3.7, 3.69, 24.66], [5.29, 0.69, 24.66], [6.0, 2.98, 25.36], [3.0, 5.98, 25.36], [2.31, 2.29, 26.06], [0.69, 5.29, 26.06], [3.7, 5.25, 27.63], [5.3, 2.25, 27.63], [5.99, 5.95, 28.34], [3.0, 2.96, 28.34], [2.28, 0.65, 28.98], [0.72, 3.64, 28.98], [0.86, 3.68, 54.72], [2.14, 0.69, 54.72], [0.1, 5.8, 54.18], [2.9, 2.81, 54.18], [4.16, 4.57, 53.45], [4.84, 1.57, 53.46], [2.99, 0.33, 52.48], [0.01, 3.33, 52.48], [2.13, 2.5, 52.05], [0.87, 5.49, 52.05], [3.84, 5.52, 50.44], [5.16, 2.53, 50.45], [3.01, 3.34, 50.06], [5.99, 0.34, 50.06], [1.78, 1.63, 49.14], [1.23, 4.64, 49.14], [5.99, 2.94, 48.22], [3.01, 5.94, 48.22], [5.17, 0.75, 47.84], [3.84, 3.74, 47.84], [0.84, 3.74, 46.16], [2.17, 0.75, 46.16], [0.01, 5.94, 45.78], [2.99, 2.94, 45.77], [4.23, 4.64, 44.86], [4.77, 1.63, 44.86], [3.0, 0.33, 43.94], [0.02, 3.33, 43.94], [2.17, 2.53, 43.55], [0.84, 5.52, 43.56], [3.84, 5.52, 41.88], [5.17, 2.53, 41.88], [3.02, 3.33, 41.49], [0.0, 0.33, 41.5], [1.78, 1.63, 40.58], [1.23, 4.64, 40.58], [5.99, 2.94, 39.66], [3.01, 5.94, 39.66], [5.17, 0.75, 39.28], [3.84, 3.74, 39.27], [0.84, 3.74, 37.6], [2.17, 0.75, 37.6], [0.01, 5.94, 37.22], [2.99, 2.94, 37.21], [4.23, 4.64, 36.3], [4.77, 1.63, 36.3], [3.0, 0.34, 35.39], [0.0, 3.34, 35.39], [2.16, 2.52, 34.98], [0.84, 5.52, 34.98], [3.86, 5.5, 33.36], [5.13, 2.51, 33.36], [2.99, 3.33, 32.94], [6.0, 0.34, 32.94], [1.78, 1.63, 32.02], [1.22, 4.63, 32.02], [5.99, 2.93, 31.13], [3.0, 5.92, 31.13], [5.16, 0.76, 30.61], [3.84, 3.76, 30.61]], "largest_force_eV_per_A": 0.029}, "notes_on_the_results": {"warnings": ["Alone, the slab of PtAs₂ has states deep in its gap, as a face that isn't fully reconstructed does. Its bare levels, the dipole and the work may therefore be far from a real surface's, and so may the line-up where the crystals hardly bond.", "The comparison with measurements had no search of the whole zone, and took every spin–orbit shift from r²SCAN, so it doesn't test how the edges of PtAs₂ are found here."]}, "run_times": ["structure search with the learned potential PET-MAD and D3 (108 atoms): 203 s on 16 vCPUs (AMD EPYC).", "r²SCAN+rVV10 potentials and edges of a bulk crystal in our DFT code, 2 runs (12 to 20 atoms): 6 to 7 s each on 16 vCPUs (AMD EPYC).", "HSE06 band edges of a bulk crystal in our DFT code (12 atoms): 10 s on 16 vCPUs (AMD EPYC).", "HSE06 band edges of a bulk crystal in our DFT code (20 atoms): 10 s on 60 vCPUs (AMD EPYC).", "r²SCAN+rVV10 relaxation of a slab in our DFT code, 3 runs (48 to 108 atoms): 151 to 1,350 s each on 16 vCPUs (AMD EPYC, Intel Xeon).", "r²SCAN+rVV10 single point of a slab in our DFT code, 3 runs (48 to 108 atoms): 28 to 627 s each on 16 vCPUs (AMD EPYC, Intel Xeon).", "HSE06 band edges of PtAs₂, at listed points and over the zone, in our DFT code (12 atoms): 17 s on 16 vCPUs (AMD EPYC).", "HSE06 band edges of Rh₂S₃, at listed points and over the zone, in our DFT code (20 atoms): 23 s on 16 vCPUs (AMD EPYC)."]}